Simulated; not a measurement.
{"subject": "Diffusion of Th along the coincidence interface of Ir(111) with two sheets of graphene", "series": ["Solutes and the host's own atoms diffusing along the coincidence interface of Ir(111) with two sheets of graphene, in which the moving element changes", "Diffusion of Th along interfaces of Ir (fcc), in which the liner or cap changes"], "method": "Plane-wave PAW r²SCAN+rVV10, at a cutoff of 570 eV, with no spin–orbit coupling, zero-point energy, tunnelling or entropy. The periodic cell has 142 sites and one defect, 9.8 Å from its images. Its size is fixed, as are the atoms at its second interface, 14.4 Å away through the Ir and 6.8 Å on the other side. The sheets were kept from sliding as a whole. The perfect crystal's cell has 108 sites, and meshes that are about as dense. A learned potential proposed the defect's forms and the hops between them, some of several atoms at once, from 4.5 Å into the Ir, where heights are negative, to 1.0 Å beyond the interface. The guest wasn't tried on the sites of the C or inside that, where it may lie lower. An optimiser of ours then relaxed on r²SCAN+rVV10's forces the forms that might be lowest, and the forms and saddles of the lowest routes, aiming at 0.03 eV/Å, on 6 k-points and with a Gaussian smearing of 0.25 eV. Those runs had no spin. For some lesser hop it found only a path that stays under the route's top, and no saddle. Hops in which atoms pass from site to site in a ring round the cell were left out. Each relaxed hop was traced from end to end, in steps that move no atom by more than about 1 Å, so a short one may have no points but its ends and its top. No frequencies were calculated. Each energy is a single point on 36 k-points, with a search for lower electronic states, extrapolated from a smearing of 0.15 eV. There the program solves a few k-points and interpolates to the rest, and the search's trials take a coarser mesh. The other methods are such single points on r²SCAN+rVV10's deciding structures, on 36 k-points, scaled to their own volume of Ir: rev-vdW-DF2 (390 eV, lengths × 1.0068) and RPBE+D4 (390 eV, lengths × 0.9969). Lengths, charges and moments are r²SCAN+rVV10's. A route is a chain of hops that carries Th on without end, at least partly along the named direction, and its migration barrier is its highest point over that defect's lowest form. A guest and its vacancy or extra atom travel together, within about half the cell's width, so routes on which they part are left out. Each activation energy counts from the lowest state in its own cell, so where the interface binds the mover it can have a higher one than the crystal and still carry more. An activation energy adds the cost of forming that defect from the lowest state of Th in the same cell, with the host's atoms taken from or given to the perfect crystal.", "known_errors": "In random cases without a gap, a second search, twice as hard and on another potential, changed the easiest direction's value by 0.03 eV on average (2% of the mean value), and by over 0.1 eV in 4 of 32, and the other direction's by 0.02 eV on average (1% of the mean value), and by over 0.1 eV in 3 of 32. In tests, mostly of metals' grain boundaries, a new search in a cell of about twice the area changed the easiest direction's value by 0.15 eV on average (8% of the mean value), and by over 0.1 eV in 7 of 12, and the other direction's by 0.13 eV on average (6% of the mean value), and by over 0.1 eV in 3 of 11. One ordered boundary or interface at 0 K isn't a real one, which is more disordered and has many routes.", "lab_check": "This sort missed its lab check, of activation energies along wires' interfaces. Differences between liners or caps were off by 0.39 eV, or 128% of their measured size. Real liners and caps are often amorphous, and ours are crystals.", "clean_interface": {"method": "r²SCAN+rVV10", "surface_cells_of_wire_and_partner": [13, 16], "angle_between_their_shortest_lattice_vectors_deg": 13.9, "wire_strain_percent": 0, "partner_principal_strains_percent": [-0.5, -0.5], "wire_thickness_A": 14.4, "partner_thickness_A": 6.8, "wire_atoms_in_a_full_layer": 13, "wire_atoms_added_at_the_interface": 0, "wires_outer_layers": [{"atoms": 13, "spacing_from_the_partners_first_layer_A": 3.46}], "pairs_across_the_interface": {"Ir-C": {"shortest_A": 3.44}}, "work_of_separation_J_m2": 0.58, "work_of_parting_one_layer_within_the_wire_J_m2": 6.01, "found_by": "learned potentials' searches over translations and the number of the wire's atoms, with the lowest forms relaxed in r²SCAN+rVV10. The orientation and termination were chosen, and the interface was kept sharp."}, "doubts": ["Some of these results are doubtful; see the notes after them."], "in_the_perfect_crystal": [{"defect": "Th on a site", "searched": {"PET-MAD": {"starts": 5, "forms": 1}, "r²SCAN+rVV10": {"forms": 1}}, "forms": [{"form": "A", "Th": {"neighbours_A": {"Ir": [2.8, 2.8, 2.8, 2.8, 2.8, 2.8, 2.8, 2.8, 2.8, 2.8, 2.8, 2.8]}, "next_atom_beyond_those_A": 3.83, "Voronoi_volume_A3": 15.5, "from_the_nearest_Ir_site_A": 0.0, "Bader_charge_e": 1.67}, "over_the_lowest_form_eV": {"r²SCAN+rVV10": 0.0}}], "lowest_form_over_the_lowest_state_of_Th_here_eV": {"r²SCAN+rVV10": 0.0, "rev-vdW-DF2": 0.0, "RPBE+D4": 0.0}}, {"defect": "Th in place of Ir, with one Ir vacancy", "searched": {"PET-MAD": {"starts": 20, "forms": 5, "paths": 9}, "r²SCAN+rVV10": {"forms": 2, "paths": 2}}, "forms": [{"form": "A", "Th": {"neighbours_A": {"Ir": [2.67, 2.67, 2.67, 2.67, 2.83, 2.83, 3.0, 3.0, 3.0, 3.0, 3.18, 3.47, 3.47]}, "next_atom_beyond_those_A": 3.86, "Voronoi_volume_A3": 17.9, "from_the_nearest_Ir_site_A": 0.49, "Bader_charge_e": 1.74}, "emptiest_Ir_site_before_it_was_emptied": {"neighbours_A": {"Ir": [2.71, 2.71, 2.71, 2.71, 2.71, 2.71, 2.71, 2.71, 2.71, 2.71, 2.71, 2.71]}, "next_atom_beyond_those_A": 3.83, "Voronoi_volume_A3": 14.1}, "nearest_atom_to_that_site_now_A": 2.22, "Th_to_that_A": 2.22, "over_the_lowest_form_eV": {"r²SCAN+rVV10": 0.0}}, {"form": "B", "Th": {"neighbours_A": {"Ir": [2.79, 2.79, 2.8, 2.8, 2.8, 2.81, 2.81, 2.81, 2.81, 2.82, 2.82, 2.82]}, "next_atom_beyond_those_A": 3.8, "Voronoi_volume_A3": 15.6, "from_the_nearest_Ir_site_A": 0.03, "Bader_charge_e": 1.67}, "emptiest_Ir_site_before_it_was_emptied": {"neighbours_A": {"Ir": [2.71, 2.71, 2.71, 2.71, 2.71, 2.71, 2.71, 2.71, 2.71, 2.71, 2.71, 2.71]}, "next_atom_beyond_those_A": 3.83, "Voronoi_volume_A3": 14.1}, "nearest_atom_to_that_site_now_A": 2.59, "Th_to_that_A": 4.66, "over_the_lowest_form_eV": {"r²SCAN+rVV10": 1.21}}], "lowest_form_over_the_lowest_state_of_Th_here_eV": {"r²SCAN+rVV10": 0.62, "rev-vdW-DF2": 0.69, "RPBE+D4": 1.32}, "main_hops": [{"hop": 1, "between_forms": ["A", "A"], "atoms_that_move_A": [["Th", 1.73]], "Th_at_the_top": {"neighbours_A": {"Ir": [2.57, 2.57, 2.57, 2.57]}, "next_atom_beyond_those_A": 3.06, "Voronoi_volume_A3": 19.0, "Bader_charge_e": 1.75}, "top_over_its_two_ends_eV": {"r²SCAN+rVV10": [0.26, 0.26]}, "top_over_the_lowest_form_eV": {"r²SCAN+rVV10": 0.26}}, {"hop": 2, "between_forms": ["A", "B"], "atoms_that_move_A": [["Ir", 2.56]], "Ir_at_the_top": {"neighbours_A": {"Ir": [2.46, 2.48, 2.51, 2.52]}, "next_atom_beyond_those_A": 2.87, "Voronoi_volume_A3": 17.5, "Bader_charge_e": -0.05}, "top_over_its_two_ends_eV": {"r²SCAN+rVV10": [2.64, 1.43]}, "top_over_the_lowest_form_eV": {"r²SCAN+rVV10": 2.64}}], "lowest_route_in_any_direction": {"hops_in_a_repeat": 7, "repeat_A": 2.72, "highest_hop": 2, "migration_barrier_eV": {"r²SCAN+rVV10": 2.64, "rev-vdW-DF2": 2.44, "RPBE+D4": 2.75}}}, {"defect": "Th as an interstitial, or on a site beside an interstitial Ir atom", "not_calculated": "The learned potential put this defect's forms, and any routes that it found, over 1 eV above another's."}], "at_the_interface": [{"defect": "Th on a site", "searched": {"PET-MAD": {"starts": 26, "forms": 10}, "r²SCAN+rVV10": {"forms": 4}}, "forms": [{"form": "A", "Th": {"height_A": -0.8, "neighbours_A": {"C": [2.89, 2.93, 2.99, 3.07, 3.12, 3.16, 3.62], "Ir": [2.92, 2.93, 2.93, 2.95, 2.95, 2.96, 3.41, 3.43, 3.43]}, "next_atom_beyond_those_A": 3.69, "Voronoi_volume_A3": 20.2, "from_the_nearest_Ir_site_A": 0.93, "Bader_charge_e": 1.93}, "over_the_lowest_form_eV": {"r²SCAN+rVV10": 0.0}}, {"form": "B", "Th": {"height_A": -0.81, "neighbours_A": {"C": [2.81, 2.9, 3.02, 3.19, 3.3, 3.38, 3.4, 3.56], "Ir": [2.91, 2.93, 2.94, 2.94, 2.95, 2.97, 3.41, 3.42, 3.43]}, "next_atom_beyond_those_A": 3.78, "Voronoi_volume_A3": 20.5, "from_the_nearest_Ir_site_A": 0.92, "Bader_charge_e": 1.93}, "over_the_lowest_form_eV": {"r²SCAN+rVV10": 0.09}}], "lowest_form_over_the_lowest_state_of_Th_here_eV": {"r²SCAN+rVV10": 0.0, "rev-vdW-DF2": 0.0, "RPBE+D4": 0.0}}, {"defect": "Th in place of Ir, with one Ir vacancy", "searched": {"PET-MAD": {"starts": 240, "forms": 211, "paths": 393}, "r²SCAN+rVV10": {"forms": 38, "paths": 22, "further_tops_looked_at": 15}}, "forms": [{"form": "A", "Th": {"height_A": -0.84, "neighbours_A": {"Ir": [2.9, 2.92, 2.94, 2.98, 2.98, 2.98, 3.38, 3.41, 3.42], "C": [2.91, 2.93, 3.01, 3.06, 3.14, 3.16]}, "next_atom_beyond_those_A": 3.65, "Voronoi_volume_A3": 20.3, "from_the_nearest_Ir_site_A": 0.9, "Bader_charge_e": 1.94}, "emptiest_Ir_site_before_it_was_emptied": {"height_A": -3.9, "neighbours_A": {"Ir": [2.67, 2.68, 2.68, 2.7, 2.7, 2.7, 2.71, 2.71, 2.71, 2.71, 2.71, 2.71]}, "next_atom_beyond_those_A": 3.81, "Voronoi_volume_A3": 13.9}, "nearest_atom_to_that_site_now_A": 2.46, "Th_to_that_A": 5.09, "over_the_lowest_form_eV": {"r²SCAN+rVV10": 0.0}}, {"form": "B", "Th": {"height_A": -0.84, "neighbours_A": {"C": [2.89, 2.93, 2.99, 3.09, 3.14, 3.19, 3.61], "Ir": [2.93, 2.93, 2.93, 2.94, 2.95, 3.01, 3.39, 3.4, 3.43]}, "next_atom_beyond_those_A": 3.69, "Voronoi_volume_A3": 20.4, "from_the_nearest_Ir_site_A": 0.89, "Bader_charge_e": 1.94}, "emptiest_Ir_site_before_it_was_emptied": {"height_A": -3.9, "neighbours_A": {"Ir": [2.67, 2.68, 2.68, 2.7, 2.7, 2.7, 2.71, 2.71, 2.71, 2.71, 2.71, 2.71]}, "next_atom_beyond_those_A": 3.81, "Voronoi_volume_A3": 13.9}, "nearest_atom_to_that_site_now_A": 2.49, "Th_to_that_A": 5.15, "over_the_lowest_form_eV": {"r²SCAN+rVV10": 0.02}}, {"form": "C", "Th": {"height_A": -0.84, "neighbours_A": {"C": [2.83, 2.91, 3.03, 3.19, 3.29, 3.37, 3.44], "Ir": [2.89, 2.92, 2.94, 2.98, 2.98, 3.0, 3.38, 3.42, 3.43]}, "next_atom_beyond_those_A": 3.58, "Voronoi_volume_A3": 20.6, "from_the_nearest_Ir_site_A": 0.9, "Bader_charge_e": 1.94}, "emptiest_Ir_site_before_it_was_emptied": {"height_A": -3.9, "neighbours_A": {"Ir": [2.67, 2.68, 2.68, 2.7, 2.7, 2.7, 2.71, 2.71, 2.71, 2.71, 2.71, 2.71]}, "next_atom_beyond_those_A": 3.81, "Voronoi_volume_A3": 13.9}, "nearest_atom_to_that_site_now_A": 2.47, "Th_to_that_A": 5.1, "over_the_lowest_form_eV": {"r²SCAN+rVV10": 0.09}}, {"form": "D", "Th": {"height_A": -1.01, "neighbours_A": {"Ir": [2.79, 2.83, 3.01, 3.03, 3.14, 3.15, 3.24, 3.36], "C": [2.89, 3.02, 3.11, 3.36, 3.45, 3.45]}, "next_atom_beyond_those_A": 3.58, "Voronoi_volume_A3": 22.8, "from_the_nearest_Ir_site_A": 0.77, "Bader_charge_e": 1.93}, "emptiest_Ir_site_before_it_was_emptied": {"height_A": -1.73, "neighbours_A": {"Ir": [2.68, 2.68, 2.68, 2.71, 2.71, 2.71, 2.71, 2.71, 2.71]}, "next_atom_beyond_those_A": 3.44, "Voronoi_volume_A3": 17.4}, "nearest_atom_to_that_site_now_A": 2.52, "Th_to_that_A": 2.52, "over_the_lowest_form_eV": {"r²SCAN+rVV10": 0.38}}, {"form": "E", "Th": {"height_A": -1.04, "neighbours_A": {"Ir": [2.75, 2.8, 3.05, 3.05, 3.12, 3.16, 3.22, 3.4], "C": [2.88, 3.03, 3.21, 3.31]}, "next_atom_beyond_those_A": 3.5, "Voronoi_volume_A3": 23.0, "from_the_nearest_Ir_site_A": 0.78, "Bader_charge_e": 1.93}, "emptiest_Ir_site_before_it_was_emptied": {"height_A": -1.73, "neighbours_A": {"Ir": [2.67, 2.68, 2.68, 2.71, 2.71, 2.71, 2.71, 2.71, 2.71]}, "next_atom_beyond_those_A": 3.52, "Voronoi_volume_A3": 17.4}, "nearest_atom_to_that_site_now_A": 2.46, "Th_to_that_A": 2.46, "over_the_lowest_form_eV": {"r²SCAN+rVV10": 0.46}}, {"form": "F", "Th": {"height_A": -0.86, "neighbours_A": {"Ir": [2.91, 2.91, 2.91, 2.93, 2.94, 2.95, 3.39, 3.4], "C": [2.92, 2.95, 3.01, 3.09, 3.14, 3.18]}, "next_atom_beyond_those_A": 3.65, "Voronoi_volume_A3": 20.4, "from_the_nearest_Ir_site_A": 0.87, "Bader_charge_e": 1.9}, "emptiest_Ir_site_before_it_was_emptied": {"height_A": -3.9, "neighbours_A": {"Ir": [2.67, 2.68, 2.68, 2.7, 2.7, 2.7, 2.71, 2.71, 2.71, 2.71, 2.71, 2.71]}, "next_atom_beyond_those_A": 3.81, "Voronoi_volume_A3": 13.9}, "nearest_atom_to_that_site_now_A": 2.63, "Th_to_that_A": 3.4, "over_the_lowest_form_eV": {"r²SCAN+rVV10": 0.64}}, {"form": "G", "Th": {"height_A": -0.85, "neighbours_A": {"C": [2.91, 2.95, 3.01, 3.09, 3.15, 3.19, 3.64], "Ir": [2.91, 2.92, 2.92, 2.93, 2.93, 2.94, 3.38, 3.41]}, "next_atom_beyond_those_A": 3.71, "Voronoi_volume_A3": 20.5, "from_the_nearest_Ir_site_A": 0.88, "Bader_charge_e": 1.9}, "emptiest_Ir_site_before_it_was_emptied": {"height_A": -3.9, "neighbours_A": {"Ir": [2.67, 2.68, 2.68, 2.7, 2.7, 2.7, 2.71, 2.71, 2.71, 2.71, 2.71, 2.71]}, "next_atom_beyond_those_A": 3.81, "Voronoi_volume_A3": 13.9}, "nearest_atom_to_that_site_now_A": 2.62, "Th_to_that_A": 3.43, "over_the_lowest_form_eV": {"r²SCAN+rVV10": 0.65}}], "lowest_form_over_the_lowest_state_of_Th_here_eV": {"r²SCAN+rVV10": 1.14, "rev-vdW-DF2": 1.17, "RPBE+D4": 1.87}, "main_hops": [{"hop": 1, "between_forms": ["D", "E"], "atoms_that_move_A": [["Th", 2.07]], "Th_at_the_top": {"height_A": -1.04, "neighbours_A": {"Ir": [2.56, 2.63]}, "next_atom_beyond_those_A": 2.9, "Voronoi_volume_A3": 24.4, "Bader_charge_e": 1.93}, "top_over_its_two_ends_eV": {"r²SCAN+rVV10": [0.36, 0.28]}, "top_over_the_lowest_form_eV": {"r²SCAN+rVV10": 0.74}}, {"hop": 2, "between_forms": ["one that isn't listed", "one that isn't listed"], "atoms_that_move_A": [["Ir", 2.62]], "Ir_at_the_top": {"height_A": -3.73, "neighbours_A": {"Ir": [2.46, 2.46, 2.5, 2.57, 2.63, 2.64]}, "next_atom_beyond_those_A": 3.05, "Voronoi_volume_A3": 17.1, "Bader_charge_e": 0.13}, "top_over_the_lowest_form_eV": {"r²SCAN+rVV10": 2.29}}, {"hop": 3, "between_forms": ["one that isn't listed", "one that isn't listed"], "atoms_that_move_A": [["Ir", 2.46]], "Ir_at_the_top": {"height_A": -2.74, "neighbours_A": {"Ir": [2.45, 2.46, 2.52, 2.61, 2.67], "Th": [2.94]}, "next_atom_beyond_those_A": 3.25, "Voronoi_volume_A3": 18.9, "Bader_charge_e": -0.14}, "top_over_the_lowest_form_eV": {"r²SCAN+rVV10": 2.32}}, {"hop": 4, "between_forms": ["one that isn't listed", "one that isn't listed"], "atoms_that_move_A": [["Ir", 2.47]], "Ir_at_the_top": {"height_A": -2.74, "neighbours_A": {"Ir": [2.45, 2.46, 2.52, 2.6, 2.68], "Th": [2.92]}, "next_atom_beyond_those_A": 3.22, "Voronoi_volume_A3": 18.8, "Bader_charge_e": -0.14}, "top_over_the_lowest_form_eV": {"r²SCAN+rVV10": 2.34}}, {"hop": 5, "between_forms": ["F", "G"], "atoms_that_move_A": [["Ir", 2.66]], "Ir_at_the_top": {"height_A": -3.29, "neighbours_A": {"Ir": [2.42, 2.54, 2.63, 2.64, 2.92, 3.08, 3.09], "Th": [2.79]}, "next_atom_beyond_those_A": 3.44, "Voronoi_volume_A3": 18.4, "Bader_charge_e": -0.11}, "top_over_its_two_ends_eV": {"r²SCAN+rVV10": [1.73, 1.72]}, "top_over_the_lowest_form_eV": {"r²SCAN+rVV10": 2.37}}], "lowest_route_along_[-101]": {"hops_in_a_repeat": 30, "repeat_A": {"[-101]": 6.78, "[1-21]": 7.04}, "highest_hop": 5, "migration_barrier_eV": {"r²SCAN+rVV10": 2.37, "rev-vdW-DF2": 2.17, "RPBE+D4": 2.44}}, "lowest_route_along_[1-21]": {"hops_in_a_repeat": 30, "repeat_A": {"[-101]": 6.78, "[1-21]": 7.04}, "highest_hop": 5, "migration_barrier_eV": {"r²SCAN+rVV10": 2.37, "rev-vdW-DF2": 2.17, "RPBE+D4": 2.44}}}, {"defect": "Th as an interstitial, or on a site beside an interstitial Ir atom", "searched": {"PET-MAD": {"starts": 161, "forms": 108, "paths": 972}, "r²SCAN+rVV10": {"forms": 9, "paths": 3, "further_tops_looked_at": 14}}, "forms": [{"form": "A", "Th": {"height_A": -0.77, "neighbours_A": {"C": [2.82, 2.88, 3.2, 3.28, 3.36, 3.36], "Ir": [2.93, 2.94, 2.94, 2.97, 2.97, 2.97, 3.25, 3.46, 3.48, 3.49]}, "next_atom_beyond_those_A": 3.6, "Voronoi_volume_A3": 20.9, "from_the_nearest_Ir_site_A": 0.96, "Bader_charge_e": 1.96}, "Ir_atom_farthest_off_a_site": {"height_A": 0.23, "neighbours_A": {"C": [2.25, 2.26, 2.27, 2.29, 2.3, 2.3], "Ir": [2.54, 2.55, 2.57]}, "next_atom_beyond_those_A": 3.25, "Voronoi_volume_A3": 14.6, "from_the_nearest_Ir_site_A": 2.48}, "Th_to_that_A": 3.25, "host_atoms_well_off_their_sites": 1, "over_the_lowest_form_eV": {"r²SCAN+rVV10": 0.0}}, {"form": "B", "Th": {"height_A": 0.06, "neighbours_A": {"C": [2.48, 2.57, 2.7, 2.75, 2.99, 3.05, 3.13], "Ir": [2.61, 2.61, 2.65]}, "next_atom_beyond_those_A": 3.24, "Voronoi_volume_A3": 19.3, "from_the_nearest_Ir_site_A": 2.35, "Bader_charge_e": 1.89}, "over_the_lowest_form_eV": {"r²SCAN+rVV10": 2.36}}], "lowest_form_over_the_lowest_state_of_Th_here_eV": {"r²SCAN+rVV10": 1.12, "rev-vdW-DF2": 1.06, "RPBE+D4": 1.51}, "main_hops": [{"hop": 1, "between_forms": ["one that isn't listed", "one that isn't listed"], "atoms_that_move_A": [["Th", 2.81]], "Th_at_the_top": {"height_A": 0.06, "neighbours_A": {"C": [2.46, 2.56, 2.7, 2.8, 2.93, 3.04, 3.08], "Ir": [2.53, 2.54, 2.81]}, "next_atom_beyond_those_A": 3.21, "Voronoi_volume_A3": 19.2, "Bader_charge_e": 1.88}, "top_over_the_lowest_form_eV": {"r²SCAN+rVV10": 2.84}}, {"hop": 2, "between_forms": ["B", "B"], "atoms_that_move_A": [["Th", 2.67]], "Th_at_the_top": {"height_A": 0.06, "neighbours_A": {"Ir": [2.52, 2.61, 2.69], "C": [2.6, 2.62, 2.64, 2.7, 2.73, 2.74]}, "next_atom_beyond_those_A": 3.29, "Voronoi_volume_A3": 19.4, "Bader_charge_e": 1.89}, "top_over_its_two_ends_eV": {"r²SCAN+rVV10": [0.48, 0.48]}, "top_over_the_lowest_form_eV": {"r²SCAN+rVV10": 2.84}}], "lowest_route_along_[-101]": {"hops_in_a_repeat": 5, "repeat_A": {"[-101]": 9.49, "[1-21]": 2.35}, "highest_hop": 2, "migration_barrier_eV": {"r²SCAN+rVV10": 2.84, "rev-vdW-DF2": 2.59, "RPBE+D4": 2.49}}, "lowest_route_along_[1-21]": {"hops_in_a_repeat": 5, "repeat_A": {"[-101]": 9.49, "[1-21]": 2.35}, "highest_hop": 2, "migration_barrier_eV": {"r²SCAN+rVV10": 2.84, "rev-vdW-DF2": 2.59, "RPBE+D4": 2.49}}}], "result": {"in the perfect crystal": {"carried_in_r²SCAN+rVV10_by": "Th in place of Ir, with one Ir vacancy", "activation_energy_eV": {"r²SCAN+rVV10": 3.25, "rev-vdW-DF2": 3.13, "RPBE+D4": 4.07}}, "along [-101]": {"carried_in_r²SCAN+rVV10_by": "Th in place of Ir, with one Ir vacancy", "activation_energy_eV": {"r²SCAN+rVV10": 3.51, "rev-vdW-DF2": 3.35, "RPBE+D4": 4.0}}, "along [1-21]": {"carried_in_r²SCAN+rVV10_by": "Th in place of Ir, with one Ir vacancy", "activation_energy_eV": {"r²SCAN+rVV10": 3.51, "rev-vdW-DF2": 3.35, "RPBE+D4": 4.0}}, "segregation_energy_eV_negative_if_bound": {"r²SCAN+rVV10": -5.02, "rev-vdW-DF2": -4.51, "RPBE+D4": -4.61}, "easiest_top_over_the_lowest_state_in_the_perfect_crystal_eV": {"r²SCAN+rVV10": -1.5, "rev-vdW-DF2": -1.16, "RPBE+D4": -0.62}, "easiest_direction_less_the_perfect_crystal_eV": {"r²SCAN+rVV10": 0.26, "rev-vdW-DF2": 0.21, "RPBE+D4": -0.07}, "agreement": "The methods disagree on the sign. In RPBE+D4 the activation energy is lower along the interface. In r²SCAN+rVV10 and rev-vdW-DF2 the activation energy is higher along the interface. They span 0.33 eV, or 127% of the largest.", "with_the_segregation_energy_counted": {"about": "That difference plus the segregation energy is the change in the activation energy of the flux of Th, while it's dilute and in equilibrium with the perfect crystal. A strongly bound one soon fills its sites, and then gains less.", "easiest_direction_less_the_perfect_crystal_eV": {"r²SCAN+rVV10": -4.76, "rev-vdW-DF2": -4.29, "RPBE+D4": -4.68}, "agreement": "The methods agree on the sign. In r²SCAN+rVV10, rev-vdW-DF2 and RPBE+D4 that flux has a lower activation energy along the interface. They span 0.47 eV, or 10% of the largest."}, "log10_rates": {"about": "The common logarithm of (kT/h) exp(−E/kT), per second, with that activation energy as E. The prefactor is assumed, and entropies and correlation are left out, so it may be off by a few powers of ten.", "at_100_C": {"easiest direction": {"r²SCAN+rVV10": -34.5, "rev-vdW-DF2": -32.4, "RPBE+D4": -41.1, "spread": 8.7}, "perfect crystal": {"r²SCAN+rVV10": -31.0, "rev-vdW-DF2": -29.4, "RPBE+D4": -42.1, "spread": 12.7}}, "at_400_C": {"easiest direction": {"r²SCAN+rVV10": -13.1, "rev-vdW-DF2": -11.9, "RPBE+D4": -16.8, "spread": 4.9}, "perfect crystal": {"r²SCAN+rVV10": -11.2, "rev-vdW-DF2": -10.3, "RPBE+D4": -17.3, "spread": 7.0}}}}, "structures": {"of": "Th in place of Ir, with one Ir vacancy, at the interface, relaxed in r²SCAN+rVV10", "cell_A": [[9.4881, 2.3477, 0.0], [-6.7772, 7.0431, 0.0], [0.0, 0.0, 21.2201]], "interface_at_z_A": 10.61, "symbols": "C C C C C C C C C C C C C C C C C C C C C C C C C C C C C C C C Ir Ir Ir Ir Ir Ir Ir Ir Ir Ir Ir Ir Ir C C C C C C C C C C C C C C C C C C C C C C C C C C C C C C C C Ir Ir Ir Ir Ir Ir Ir Ir Ir Ir Ir Ir Ir Ir Ir Ir Ir Ir Ir Ir Ir Ir Ir Ir Ir Ir Ir Ir Ir Ir Ir Ir Ir Ir Ir Ir Ir Ir Ir Ir Ir Ir Ir Ir Ir Ir Ir Ir Ir Ir Ir Ir Ir Ir Ir Ir Ir Ir Ir Ir Ir Ir Ir Th", "lowest_form_A": [[-4.4, 7.62, 15.68], [3.39, 1.55, 15.66], [-2.71, 5.86, 15.68], [-1.7, 6.84, 15.68], [-2.03, 8.21, 15.66], [5.76, 2.14, 15.66], [-1.02, 4.1, 15.68], [-0.0, 5.08, 15.68], [-0.34, 6.44, 15.68], [0.68, 7.42, 15.68], [0.34, 8.79, 15.68], [8.13, 2.73, 15.68], [0.68, 2.34, 15.68], [1.7, 3.31, 15.66], [1.36, 4.68, 15.66], [2.37, 5.66, 15.66], [2.03, 7.03, 15.68], [3.05, 8.01, 15.68], [2.71, 9.38, 15.7], [1.02, 0.97, 15.68], [3.05, 2.92, 15.64], [4.07, 3.9, 15.63], [3.73, 5.27, 15.64], [4.74, 6.25, 15.66], [4.4, 7.62, 15.68], [-4.07, 6.25, 15.68], [5.42, 3.51, 15.64], [6.44, 4.49, 15.66], [6.1, 5.86, 15.66], [-2.37, 4.49, 15.68], [7.79, 4.1, 15.68], [-0.68, 2.73, 15.68], [2.71, 9.38, 19.13], [-1.36, 2.33, 19.13], [-2.71, 4.68, 19.13], [-4.07, 7.03, 19.13], [1.35, 2.34, 19.13], [0.0, 4.69, 19.13], [-1.36, 7.03, 19.13], [4.06, 2.34, 19.13], [2.71, 4.69, 19.13], [1.36, 7.03, 19.13], [6.78, 2.33, 19.13], [5.42, 4.68, 19.13], [4.07, 7.03, 19.13], [-4.4, 7.63, 12.37], [-3.05, 7.23, 12.36], [-2.71, 5.86, 12.36], [-1.36, 5.47, 12.36], [-2.03, 8.21, 12.36], [-0.68, 7.82, 12.39], [-1.02, 4.1, 12.36], [0.34, 3.71, 12.36], [-0.34, 6.45, 12.39], [1.01, 6.05, 12.4], [0.33, 8.8, 12.41], [1.69, 8.41, 12.45], [0.68, 2.34, 12.37], [2.03, 1.95, 12.36], [1.36, 4.68, 12.38], [2.71, 4.29, 12.37], [2.03, 7.03, 12.46], [3.39, 6.64, 12.43], [2.71, 9.39, 12.43], [-5.42, 6.65, 12.41], [3.05, 2.93, 12.35], [4.41, 2.54, 12.35], [3.73, 5.27, 12.38], [5.08, 4.88, 12.37], [4.41, 7.62, 12.41], [-3.72, 4.88, 12.37], [5.42, 3.51, 12.36], [6.78, 3.12, 12.38], [6.1, 5.86, 12.37], [-2.03, 3.12, 12.36], [7.79, 4.1, 12.38], [-0.34, 1.37, 12.39], [-5.42, 6.26, 0.07], [0.0, 1.56, 0.07], [-1.34, 3.9, 0.08], [-2.71, 6.25, 0.07], [2.71, 1.56, 0.09], [1.36, 3.9, 0.07], [0.0, 6.25, 0.08], [5.42, 1.55, 0.08], [4.07, 3.9, 0.08], [2.71, 6.25, 0.08], [1.36, 8.6, 0.08], [6.78, 3.9, 0.09], [5.42, 6.26, 0.09], [-4.07, 5.47, 2.28], [1.36, 0.78, 2.28], [0.01, 3.12, 2.28], [-1.35, 5.47, 2.27], [-2.72, 7.82, 2.28], [2.72, 3.12, 2.28], [1.36, 5.47, 2.28], [0.01, 7.82, 2.28], [5.43, 3.11, 2.28], [4.07, 5.47, 2.27], [2.72, 7.82, 2.28], [8.15, 3.12, 2.27], [-2.7, 3.12, 2.27], [-2.71, 4.69, 4.49], [-4.06, 7.06, 4.51], [1.38, 2.33, 4.52], [0.01, 4.69, 4.5], [-1.36, 7.04, 4.5], [4.06, 2.33, 4.52], [2.72, 4.66, 4.49], [1.37, 7.04, 4.51], [6.78, 2.35, 4.48], [5.42, 4.69, 4.49], [4.07, 7.03, 4.5], [2.73, 9.39, 4.51], [-1.35, 2.34, 4.49], [-1.35, 3.92, 6.67], [-2.73, 6.3, 6.66], [1.41, 3.88, 6.67], [0.04, 6.27, 6.7], [5.4, 1.56, 6.67], [4.07, 3.86, 6.67], [2.73, 6.28, 6.74], [1.38, 8.59, 6.75], [6.78, 3.9, 6.65], [5.4, 6.27, 6.68], [-5.42, 6.27, 6.72], [0.04, 1.54, 6.68], [0.03, 3.11, 8.83], [-1.32, 5.47, 8.86], [-2.75, 7.85, 8.77], [2.75, 3.13, 8.79], [1.31, 5.44, 8.85], [-0.05, 7.81, 8.85], [5.45, 3.09, 8.83], [4.14, 5.42, 8.85], [8.14, 3.22, 8.84], [-2.7, 3.16, 8.85], [-3.98, 5.46, 8.82], [1.46, 0.88, 8.72], [2.74, 7.88, 9.77]], "top_of_the_easiest_route_A": [[-4.4, 7.62, 15.68], [3.39, 1.55, 15.66], [-2.71, 5.86, 15.68], [-1.7, 6.84, 15.68], [-2.03, 8.21, 15.66], [5.76, 2.14, 15.66], [-1.02, 4.1, 15.68], [0.0, 5.08, 15.68], [-0.34, 6.44, 15.68], [0.68, 7.42, 15.68], [0.34, 8.79, 15.68], [8.13, 2.73, 15.68], [0.68, 2.34, 15.68], [1.7, 3.31, 15.66], [1.36, 4.68, 15.66], [2.37, 5.66, 15.66], [2.03, 7.03, 15.68], [3.05, 8.01, 15.68], [2.71, 9.38, 15.7], [1.02, 0.97, 15.68], [3.05, 2.92, 15.64], [4.07, 3.9, 15.63], [3.73, 5.27, 15.64], [4.74, 6.25, 15.66], [4.4, 7.62, 15.68], [-4.07, 6.25, 15.68], [5.42, 3.51, 15.64], [6.44, 4.49, 15.66], [6.1, 5.86, 15.66], [-2.37, 4.49, 15.68], [7.79, 4.1, 15.68], [-0.68, 2.73, 15.68], [2.71, 9.38, 19.13], [-1.36, 2.33, 19.13], [-2.71, 4.68, 19.13], [-4.07, 7.03, 19.13], [1.35, 2.34, 19.13], [0.0, 4.69, 19.13], [-1.36, 7.03, 19.13], [4.06, 2.34, 19.13], [2.71, 4.69, 19.13], [1.36, 7.03, 19.13], [6.78, 2.33, 19.13], [5.42, 4.68, 19.13], [4.07, 7.03, 19.13], [-4.4, 7.62, 12.42], [-3.05, 7.23, 12.39], [-2.71, 5.86, 12.4], [-1.36, 5.47, 12.39], [-2.03, 8.21, 12.38], [-0.68, 7.81, 12.44], [-1.01, 4.1, 12.39], [0.34, 3.7, 12.4], [-0.34, 6.44, 12.44], [1.01, 6.05, 12.5], [0.33, 8.8, 12.48], [1.69, 8.4, 12.58], [0.68, 2.34, 12.41], [2.03, 1.94, 12.4], [1.36, 4.68, 12.44], [2.71, 4.29, 12.43], [2.03, 7.02, 12.61], [3.39, 6.63, 12.57], [2.71, 9.39, 12.54], [-5.42, 6.64, 12.5], [3.05, 2.92, 12.38], [4.41, 2.53, 12.38], [3.73, 5.26, 12.46], [5.09, 4.88, 12.42], [4.41, 7.62, 12.52], [-3.72, 4.88, 12.43], [5.42, 3.51, 12.39], [6.78, 3.12, 12.43], [6.1, 5.86, 12.41], [-2.03, 3.12, 12.39], [7.79, 4.1, 12.43], [-0.34, 1.36, 12.45], [-5.42, 6.25, 0.07], [0.0, 1.56, 0.06], [-1.36, 3.91, 0.07], [-2.72, 6.25, 0.07], [2.71, 1.55, 0.08], [1.36, 3.92, 0.08], [0.0, 6.26, 0.07], [5.42, 1.55, 0.08], [4.08, 3.91, 0.1], [2.71, 6.26, 0.07], [1.36, 8.6, 0.08], [6.79, 3.9, 0.08], [5.42, 6.25, 0.07], [-4.07, 5.48, 2.27], [1.36, 0.77, 2.28], [0.0, 3.12, 2.26], [-1.35, 5.47, 2.26], [-2.71, 7.82, 2.27], [2.71, 3.13, 2.26], [1.36, 5.48, 2.28], [0.02, 7.82, 2.27], [5.44, 3.12, 2.27], [4.06, 5.49, 2.28], [2.72, 7.83, 2.28], [8.14, 3.12, 2.28], [-2.71, 3.13, 2.26], [-2.72, 4.7, 4.5], [-4.06, 7.03, 4.5], [1.37, 2.32, 4.47], [0.01, 4.69, 4.48], [-1.32, 7.05, 4.48], [4.08, 2.34, 4.47], [2.72, 4.68, 4.48], [1.37, 7.07, 4.51], [6.8, 2.34, 4.51], [5.42, 4.7, 4.47], [4.06, 7.07, 4.52], [2.72, 9.37, 4.52], [-1.36, 2.34, 4.48], [-1.35, 3.92, 6.69], [-2.72, 6.28, 6.65], [2.74, 1.54, 6.64], [1.37, 3.88, 6.66], [0.03, 6.29, 6.68], [5.48, 1.58, 6.64], [4.06, 3.89, 6.64], [2.7, 6.2, 6.7], [2.72, 8.54, 7.32], [6.78, 3.92, 6.64], [5.39, 6.27, 6.68], [0.02, 1.59, 6.64], [0.0, 3.14, 8.87], [-1.37, 5.5, 8.85], [-2.7, 7.82, 8.8], [2.72, 3.14, 8.83], [1.29, 5.44, 8.83], [0.05, 7.85, 8.73], [5.47, 3.12, 8.81], [4.14, 5.43, 8.83], [8.13, 3.2, 8.8], [-2.71, 3.15, 8.84], [-4.11, 5.5, 8.71], [1.4, 0.84, 8.8], [2.74, 7.77, 10.01]]}, "notes_on_the_results": {"doubts": ["For Th on a site, at the interface: in RPBE+D4, the program warns that its dispersion energy at its lowest form may not compare with other structures'.", "For Th in place of Ir, with one Ir vacancy, at the interface: in RPBE+D4, the program warns that its dispersion energy at its lowest form may not compare with other structures'.", "For Th in place of Ir, with one Ir vacancy, at the interface: in RPBE+D4, the program warns that its dispersion energy at its highest point along [-101] may not compare with other structures'.", "For Th in place of Ir, with one Ir vacancy, at the interface: in RPBE+D4, the program warns that its dispersion energy at its highest point along [1-21] may not compare with other structures'.", "For Th as an interstitial, or on a site beside an interstitial Ir atom, at the interface: in RPBE+D4, the program warns that its dispersion energy at its lowest form may not compare with other structures'."]}, "run_times": ["r²SCAN+rVV10 stresses of the perfect crystal, for its lattice, in the DFT code (1 atoms): 8 s on 16 vCPUs (AMD EPYC).", "search for forms and paths on the learned potential PET-MAD, 24 runs (107 to 143 atoms): 2 to 2,721 s each on 8 vCPUs (AMD EPYC, Intel Xeon).", "search for forms and paths on the learned potential PET-MAD, 2 runs (141 to 143 atoms): 1,747 to 7,558 s each on 16 vCPUs (AMD EPYC, Intel Xeon).", "force constants on the learned potential PET-MAD, from which DFT's optimiser starts, 21 runs (141 to 143 atoms): 39 to 268 s each on 8 vCPUs (AMD EPYC, Intel Xeon).", "r²SCAN+rVV10 relaxations of forms, paths and saddles in the DFT code, 27 runs (141 to 143 atoms): 35 to 233 s each on one H100.", "r²SCAN+rVV10 single point, with a search for lower electronic states, in the DFT code, 23 runs (107 to 143 atoms): 43 to 67 s each on one H100.", "rev-vdW-DF2 stresses of the perfect crystal, for its lattice, in the DFT code (1 atoms): 9 s on 16 vCPUs (AMD EPYC).", "rev-vdW-DF2 single point, with a search for lower electronic states, in the DFT code, 11 runs (107 to 143 atoms): 22 to 34 s each on one H100.", "RPBE+D4 stresses of the perfect crystal, for its lattice, in the DFT code (1 atoms): 8 s on 16 vCPUs (AMD EPYC).", "RPBE+D4 single point, with a search for lower electronic states, in the DFT code, 11 runs (107 to 143 atoms): 21 to 44 s each on one H100.", "r²SCAN+rVV10 single point, with a search for lower electronic states, in the DFT code, 2 runs (108 to 142 atoms): 38 to 41 s each on one H200.", "rev-vdW-DF2 single point, with a search for lower electronic states, in the DFT code, 2 runs (108 to 142 atoms): 20 s each on one H200.", "RPBE+D4 single point, with a search for lower electronic states, in the DFT code, 2 runs (108 to 142 atoms): 16 to 23 s each on one H200.", "r²SCAN+rVV10 relaxations of forms, paths and saddles in the DFT code, 5 runs (107 to 108 atoms): 494 to 1,291 s each on 8 vCPUs (AMD EPYC 9755, Intel Xeon)."]}